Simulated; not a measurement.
{"reaction": "VCl4 + SiH3N(CH3)2 → V(N(CH3)2)Cl3 + SiH3Cl", "what": "Exchange of ligands in the gas: Cl on V changes places with N(CH3)2 on the Si of SiH3N(CH3)2.", "about": "One reaction of two uncharged molecules in the gas. The first is a precursor for atomic layer or chemical vapour deposition, a fragment of one or the product of its earlier exchanges, and the other a co-reactant, etchant, by-product or radical that it may meet. Such reactions run where doses overlap, and are only analogues of those on a surface. The reaction was listed by rule, so the same pair may react faster in another way, and its molecules may never have been made. Each is taken as a monomer, though some, such as BH3 and many of Al's, dimerise. Formulas show which atoms are joined, and no multiple bonds.", "method": {"program": "PySCF 2.15.1, in Gaussian basis sets with density fitting. Elements beyond Kr have scalar-relativistic core potentials, and lighter ones no relativity.", "search": "The learned potential OrbMol-v2 searched each molecule's shapes, conformers and spins. It sought the path from random guesses with the bonds half made, and by drawing the free molecules together, and followed each saddle down on both sides. Isomers of one complex are taken to interconvert freely.", "structures": "The lowest few forms of each molecule and the lowest path's saddles were relaxed in ωB97X-D3(BJ), in def2-TZVP with def2-SVP on C and H. So were that path's intermediates, and the reactants' complex and the deepest one where the potential binds them by over 34 kJ/mol, in one whole spin. That functional also gave the harmonic vibrations (by finite differences), the dipoles, the Mayer bond orders and the Hirshfeld charges, whose free atoms are spherical, spin-restricted Hartree–Fock ones.", "energies": "Single points on those structures in def2-TZVPD, with no counterpoise correction. ωB97M-V is the main method, and each molecule has the spin that is lowest in it. Open shells are unrestricted, and so is a singlet saddle, pair's complex or molecule with a partly filled d shell, where ωB97X-D3(BJ) finds that lower. Those states were tested for stability only in that functional, from which the others start. The d⁰ molecules of Cr, Ru and Os were tested too, unless a doubt says otherwise, but are taken as open shells only where all four functionals prefer that by 8 kJ/mol or more, since exact exchange favours it. Other singlet molecules are restricted and untested. r²SCAN has no exact exchange, and usually puts barriers too low. Spin–orbit coupling is left out, but for the levels of free O, OH and halogen atoms, which are from separate first-order PBE0 runs in our DFT code.", "CCSD(T)": "On restricted Hartree–Fock orbitals with a frozen core, in def2-TZVPP, plus MP2's change on going to def2-QZVPP. It isn't extrapolated to a complete basis. Transition metals' outer s and p shells, and the d shells of Ga to Br and In to I, are correlated in these valence bases with no counterpoise correction, which overbinds their saddles and complexes (by up to 26 kJ/mol, or 39%, in a few tests in MP2).", "thermal_terms": "Ideal gases at 1 bar, of rigid rotors with unscaled harmonic vibrations, each in one conformer. The entropy of modes under about 100 cm⁻¹ is damped by Grimme's formula. All the methods share these terms.", "rates": "Transition-state theory from the free reactants over each saddle, with Eckart's tunnelling. That is in series with their meeting, as hard spheres 5 Å across, and with the products' parting, by detailed balance with such a meeting (or for a single product, with its falling apart at kT/h). They're forward rates, in the limit of high pressure, with any complex in a steady state. An error of 10 kJ/mol changes one eightfold at 300 °C. The shared entropies' error can be tenfold too, and isn't in the spread."}, "known_errors": ["Against measurements on small molecules, ωB97M-V missed three of our five marks. Its reaction enthalpies are off by 7 kJ/mol on average (8%) in 27 cases with no transition metal, which passed, and by 20 (24%) in 14 with one, which missed. Its 16 rates of abstraction are off threefold on average, which passed. Its 12 other rates are off twentyfold, and their changes between like cases by 106%, which missed. The worst are its only two of transition metals: Ti(NMe2)4 with NH3 is ten million times too slow, for no known reason, and Fe(CO)4 with H2, which changes spin, 20,000 times too fast. Its 20 activation energies are off by 7 kJ/mol (42%), which missed. In that order CCSD(T), which lacks that Ti case, is off by 6%, 16%, elevenfold, eightfold and 21%. Four more cases have no calculated rate. Nearly all the rates are of silanes and germanes, and none is of Mo, W, Ru, Rh or Ir, nor of an exchange between centres, a silylation, an addition to an oxo or a transfer of O.", "In 47 random cases with a rate, most of them small, a separate search from other random starts gave one over ten times higher in 1 (2%), by 300,000 times, and over ten times lower in 2.", "DFT refines only the potential's lowest saddle for a stage, unless that fails. "], "molecules": {"VCl4": {"spin": "doublet", "reacting_bonds": ["V–Cl 2.12 Å, order 1.20"], "charges_e": ["V +0.34"], "dipole_D": 0.0, "symmetry_number": 12}, "SiH3N(CH3)2": {"spin": "singlet", "reacting_bonds": ["Si–N 1.72 Å, order 1.11"], "charges_e": ["Si +0.34"], "dipole_D": 1.06, "symmetry_number": 1}, "V(N(CH3)2)Cl3": {"spin": "doublet", "reacting_bonds": ["V–N 1.77 Å, order 1.28"], "charges_e": ["V +0.35"], "dipole_D": 4.88, "symmetry_number": 1}, "SiH3Cl": {"spin": "singlet", "reacting_bonds": ["Si–Cl 2.05 Å, order 1.13"], "charges_e": ["Si +0.34"], "dipole_D": 1.34, "symmetry_number": 3}}, "reaction_enthalpy_at_298_K_kJ_mol": {"ωB97M-V": -58.1, "PW6B95-D3(BJ)": -55.5, "PBE0-D3(BJ)": -58.2, "r²SCAN-D4": -55.2, "CCSD(T)": -68.9, "range": "13.7 kJ/mol, 23% of their mean size", "signs": "agree"}, "of_which_zero_point_kJ_mol": -0.6, "reaction_entropy_at_298_K_J_mol_K": 5.1, "ωB97M-V_reaction_free_energy_at_1_bar_kJ_mol": {"100 °C": -59.8, "200 °C": -60.0, "300 °C": -60.2, "400 °C": -60.4}, "paths": [{"whole_spin": "doublet", "tries": 128, "path": "The lowest found. A lower one may exist.", "stages": [{"saddle_between": "the reactants' complex and the products' complex, by descents on the potential, whose saddle is like this one", "imaginary_mode_cm-1": "213i", "enthalpy_over_the_free_reactants_at_298_K_kJ_mol": {"ωB97M-V": 18.9, "PW6B95-D3(BJ)": 15.7, "PBE0-D3(BJ)": 15.9, "r²SCAN-D4": 22.0, "range": "6.3 kJ/mol, 35% of their mean size", "signs": "agree"}, "of_which_zero_point_kJ_mol": 8.5, "entropy_at_298_K_J_mol_K": -195.7, "parting": ["V–Cl 2.43 Å, order 0.59", "Si–N 1.99 Å, order 0.61"], "forming": ["V–N 1.97 Å, order 0.73", "Si–Cl 2.30 Å, order 0.65"], "charge_on_the_first_reactants_atoms_e": -0.12, "spin_on_them": 1.01, "structure_Å": "V 0.00 0.00 0.00; Cl 2.00 -0.74 -0.22; Cl -1.53 -0.55 -1.39; Cl -0.56 -1.38 1.60; Cl 0.66 1.83 -1.47; C -1.82 1.49 1.77; H -2.14 2.50 2.09; H -2.61 1.03 1.16; H -1.64 0.87 2.66; N -0.59 1.62 0.97; C 0.57 1.95 1.84; H 0.74 1.14 2.57; H 1.47 2.08 1.23; H 0.36 2.89 2.37; Si -0.90 3.10 -0.33; H -2.21 2.58 -0.78; H -0.50 4.16 -1.30; H -1.02 3.97 0.89"}], "lowest_complexes_found": [{"what": "the reactants' complex", "enthalpy_over_the_free_reactants_at_298_K_kJ_mol": {"ωB97M-V": -49.4, "PW6B95-D3(BJ)": -50.0, "PBE0-D3(BJ)": -45.9, "r²SCAN-D4": -40.1, "range": "9.9 kJ/mol, 21% of their mean size", "signs": "agree"}, "entropy_at_298_K_J_mol_K": -186.5, "parting": ["V–Cl 2.17 Å, order 1.06", "Si–N 1.81 Å, order 0.82"], "forming": ["V–N 2.27 Å, order 0.40", "Si–Cl 3.12 Å, order 0.07"], "charge_on_the_first_reactants_atoms_e": -0.16, "spin_on_them": 0.99}]}], "rates": {"°C": [100, 200, 300, 400], "log10_rate_constant_cm3_per_molecule_and_s": {"ωB97M-V": [-19.3, -18.5, -18.0, -17.6], "PW6B95-D3(BJ)": [-18.8, -18.2, -17.7, -17.3], "PBE0-D3(BJ)": [-18.9, -18.2, -17.7, -17.4], "r²SCAN-D4": [-19.7, -18.9, -18.3, -17.8], "range": [0.9, 0.7, 0.6, 0.5]}, "ωB97M-V_log10_chance_per_collision": [-9.8, -9.1, -8.6, -8.2], "ωB97M-V_limited_at_300_°C_by": "a saddle", "ωB97M-V_tunnelling_factor_at_the_highest_saddle": [1.0, 1.0, 1.0, 1.0]}, "run_times": ["search over shapes, conformers and spins, with the learned potential OrbMol-v2, 4 runs (5 to 13 atoms): 12 to 37 s each on 4 vCPUs (AMD EPYC, Intel Xeon).", "ωB97X-D3(BJ) relaxations and vibrations, and single points in four functionals, in PySCF (5 atoms): 1,473 s on 16 vCPUs (AMD EPYC).", "ωB97X-D3(BJ) relaxations and vibrations, and single points in four functionals, in PySCF, 2 runs (5 to 13 atoms): 37 to 245 s each on 4 vCPUs (AMD EPYC).", "ωB97X-D3(BJ) relaxations and vibrations, and single points in four functionals, in PySCF (13 atoms): 2,055 s on 8 vCPUs (AMD EPYC).", "search for a reaction's path, with the learned potential OrbMol-v2, 2 runs (18 atoms): 365 to 428 s each on 16 vCPUs (AMD EPYC, Intel Xeon).", "ωB97X-D3(BJ) saddle search and vibrations, and single points in four functionals, in PySCF (18 atoms): 4,796 s on 16 vCPUs (Intel Xeon).", "ωB97X-D3(BJ) relaxation of a complex, its vibrations, and single points in four functionals, in PySCF (18 atoms): 6,235 s on 16 vCPUs (Intel Xeon).", "CCSD(T) in a triple-zeta basis, and MP2 in that and a quadruple-zeta one, in PySCF (5 atoms): 1,259 s on 16 vCPUs (Intel Xeon).", "CCSD(T) in a triple-zeta basis, and MP2 in that and a quadruple-zeta one, in PySCF (13 atoms): 349 s on 8 vCPUs (AMD EPYC).", "CCSD(T) in a triple-zeta basis, and MP2 in that and a quadruple-zeta one, in PySCF (13 atoms): 15,109 s on 32 vCPUs (AMD EPYC).", "CCSD(T) in a triple-zeta basis, and MP2 in that and a quadruple-zeta one, in PySCF (5 atoms): 24 s on 4 vCPUs (AMD EPYC)."]}